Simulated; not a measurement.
{"property": "how strain changes a point defect's energies", "host": "β-Ga2O3", "formula": "Ga2O3", "defect": "N on a site of O paired with a vacancy of O", "symbol": "N_O–v_O", "method": "Plane-wave PAW DFT, in a supercell of 170 sites with one k-point away from Γ, Gaussian smearing of 0.01 eV and no symmetry, at 0 K and without vibrations, dispersion or spin–orbit coupling. Each charge starts from its own lowest site, structure and spin, which a search of many sites, rebonded shapes and random moves had found in r²SCAN and HSE06, without strain and with an older build. HSE06 relaxed the atoms to 0.005 eV/Å without strain, and to 0.01 at each strain of the series. DD-r²SCAN and r²SCAN each moved the atoms again, without strain. Each method has its own lattice and elastic constants, and its cutoff's middle is 510 eV in HSE06, 570 eV in DD-r²SCAN and 570 eV in r²SCAN. DD-r²SCAN is a dielectric-dependent global hybrid on r²SCAN, whose 26.5% of exact exchange is the inverse of r²SCAN's optical permittivity. G₀W₀ gives only the slope of the host's gap, on r²SCAN's orbitals and lattice and among 4×2×2 k-points, and warned that its gap or screening isn't converged. Each relaxed cell was searched for lower electronic states, with an open shell's net spin held. A strained one starts from the unstrained structure and magnetic order, so another form may come lower under strain. Dipoles come from the stress less the perfect supercell's, averaged over the defect's own symmetry. Charged formation energies have Kumagai and Oba's correction, with r²SCAN's static permittivity and its slope in the strain. Their dipoles take the band edge's own slope, in place of the program's estimated offset.", "known_error": "Against measurements, and as a share of their mean size, HSE06 missed the volumes of 12 dopants in Si, Ge, GaAs and diamond by 20% on average, the pressure shifts of 16 levels in Si, Ge, GaAs and InP by 19%, and the traceless dipoles of 6 defects in Si and diamond by 26%, with every clear sign right. Most of those levels' shifts are largely the band's own. No other host was checked, and so no oxide or nitride.", "definitions": "Strain and stress are positive in tension. The conventional cell's a lies along x and its b in the plane of x and y, and tensors are listed as xx, yy, zz, yz, xz and xy. The elastic dipole is minus the formation energy's slope in the strain, with the atoms' chemical potentials fixed. The relaxation volume is that energy's slope in the pressure, where 1 Å³ is 6.24 meV/GPa. It's the crystal's change of volume at a fixed number of sites. An atom's listed neighbours are only its nearest, and may leave out bonds that are over about a tenth longer. So these volumes and the series leave out the new site that a vacancy's atom may take elsewhere, which its formation volume and enthalpy would include. A charged defect's values depend on where its electrons go, and have the Fermi level tied to the valence band's top unless they name the conduction band. Where a strain splits either edge, dipoles and slopes take its mean, while the series takes the highest valence state and the lowest conduction one. Under biaxial strain the crystal is a film on the named plane with a free face, and under uniaxial stress a bar along the named direction with free sides, both by linear elasticity. The values hold only for the printed form and its copies under the host's symmetry. Any form on an unlike site or along an unlike bond wasn't strained, though it can lie close in energy and have slopes of the other sign.", "notes": ["By the search it can also take the charge +3, at which it wasn't strained.", "All the methods share a supercell and k-point that needn't have the host's symmetry. Where an unpaired electron has nearly equal orbitals to choose from, that can pick one or turn the dipole."], "host_crystal": {"space_group": "C2/m", "a_b_c_Å": {"HSE06": [12.279, 3.042, 5.808], "DD-r²SCAN": [12.163, 3.017, 5.77], "r²SCAN": [12.256, 3.04, 5.809]}, "β_in_HSE06_degrees": 103.8, "volume_per_atom_Å3": {"HSE06": 10.53, "DD-r²SCAN": 10.28, "r²SCAN": 10.51}, "bulk_modulus_GPa": {"HSE06": 181, "DD-r²SCAN": 197, "r²SCAN": 181}, "elastic_constants_in_HSE06_GPa": {"C11": 246, "C12": 127, "C13": 135, "C15": -19, "C22": 357, "C23": 81, "C25": 14, "C33": 358, "C35": 8, "C44": 52, "C46": 18, "C55": 76, "C66": 99}, "band_gap_eV": {"HSE06": 4.19, "DD-r²SCAN": 5.74, "r²SCAN": 3.02}, "gap_under_pressure_meV_per_GPa": {"HSE06": 46.3, "DD-r²SCAN": 44.7, "r²SCAN": 45.0, "G₀W₀": 53.8}, "dipole_to_add_per_unit_charge_for_the_conduction_band_in_HSE06_eV": [8.4, 7.8, 9.0, 0.0, -0.6, 0.0]}, "states": [{"charge": 2, "net_spin_μB": 1, "structure_in_HSE06": {"point_group_within_0.04_Å": "1", "in_words": "One N has 3 Ga at 1.89 to 1.94 Å, and lies on a site of O, which in the perfect crystal has 3 neighbours at a mean 1.87 Å. One Ga lies between the sites, with 3 O at 1.79 to 1.82 Å and 1 O at 2.03 Å. A site of Ga, which in the perfect crystal has 4 neighbours at a mean 1.84 Å, is empty, with 3 O at 1.86 to 1.88 Å from its middle. A site of O, which in the perfect crystal has 4 neighbours at a mean 2.01 Å, is empty, with 3 Ga at 2.23 to 2.31 Å from its middle. The host's other largest moves are O by 0.36 Å. The largest moments, in μB, are 0.77 on N.", "nearest_atoms_Å": ["N -0.38 -1.13 -2.03", "Ga -0.89 0.37 1.44", "O 0.33 0.38 2.75", "O -1.02 1.93 0.54", "O -0.99 -1.15 0.46", "Ga -1.41 0.42 -2.35", "Ga -1.41 -2.69 -2.38", "Ga 1.55 -1.29 -1.92", "O -2.92 0.37 1.51", "Ga 3.42 0.38 0.37", "Ga 1.50 2.06 -1.94"]}, "Bader_charges_and_volumes_in_HSE06": "N -1.16 e and 13.5 Å³; Ga +1.95 e and 8.5 Å³; the perfect host's Ga +2.01 e and 7.7 Å³; the perfect host's O -1.34 e and 12.4 Å³", "elastic_dipole_eV": {"HSE06": [6.6, 9.1, 8.7, -1.0, -1.1, -0.6], "DD-r²SCAN": [7.0, 9.7, 9.2, -1.0, -0.9, -0.6], "r²SCAN": [5.6, 8.5, 8.3, -1.0, -1.1, -0.6]}, "relaxation_volume_Å3": {"HSE06": 7.0, "DD-r²SCAN": 6.8, "r²SCAN": 6.3}, "relaxation_volume_with_the_Fermi_level_at_the_conduction_band_Å3": {"HSE06": 21.8, "DD-r²SCAN": 21.1, "r²SCAN": 20.7}, "slopes_of_the_formation_energy": {"meV_per_%_of_biaxial_strain": {"(0 0 1)": {"HSE06": -103, "DD-r²SCAN": -108, "r²SCAN": -87}}, "meV_per_%_of_strain_under_uniaxial_stress": {"[1 0 0]": {"HSE06": -8, "DD-r²SCAN": -9, "r²SCAN": 0}}}}, {"charge": 1, "net_spin_μB": 0, "structure_in_HSE06": {"point_group_within_0.1_Å": "1", "in_words": "One N has 4 Ga at 1.90 to 2.02 Å, and lies 0.17 Å from a site of O, which in the perfect crystal has 4 neighbours at a mean 2.01 Å. One Ga lies between the sites, with 3 O at 1.79 to 1.80 Å and 1 O at 2.04 Å. A site of Ga, which in the perfect crystal has 4 neighbours at a mean 1.84 Å, is empty, with 3 O at 1.86 to 1.89 Å from its middle. A site of O, which in the perfect crystal has 4 neighbours at a mean 2.01 Å, is empty, with 3 Ga at 2.20 to 2.33 Å from its middle. The host's other largest moves are O by 0.34 Å.", "nearest_atoms_Å": ["N 2.33 1.08 -1.26", "Ga -1.80 -0.35 1.22", "O -1.92 -1.90 0.30", "O -0.57 -0.35 2.53", "O -1.92 1.20 0.31", "Ga 3.73 1.14 -2.55", "Ga 0.65 1.29 -2.17", "Ga 2.48 -0.28 0.11", "Ga 2.27 2.62 0.04", "O -3.84 -0.35 1.26", "Ga 0.63 -2.05 -2.21"]}, "Bader_charges_and_volumes_in_HSE06": "N -1.63 e and 13.4 Å³; Ga +1.95 e and 8.5 Å³", "elastic_dipole_eV": {"HSE06": [6.7, 7.6, 11.6, 1.9, -1.1, -0.6], "DD-r²SCAN": [7.1, 8.2, 12.0, 1.9, -0.9, -0.7], "r²SCAN": [6.0, 7.2, 11.2, 1.8, -0.9, -0.7]}, "relaxation_volume_Å3": {"HSE06": 7.3, "DD-r²SCAN": 7.1, "r²SCAN": 6.8}, "relaxation_volume_with_the_Fermi_level_at_the_conduction_band_Å3": {"HSE06": 14.7, "DD-r²SCAN": 14.2, "r²SCAN": 14.1}, "slopes_of_the_formation_energy": {"meV_per_%_of_biaxial_strain": {"(0 0 1)": {"HSE06": -71, "DD-r²SCAN": -76, "r²SCAN": -60}}, "meV_per_%_of_strain_under_uniaxial_stress": {"[1 0 0]": {"HSE06": -4, "DD-r²SCAN": -5, "r²SCAN": 1}}}}, {"charge": -1, "net_spin_μB": 0, "structure_in_HSE06": {"point_group_within_0.1_Å": "1", "in_words": "One N has 4 Ga at 1.86 to 1.98 Å, and lies on a site of O, which in the perfect crystal has 4 neighbours at a mean 2.01 Å. A site of O, which in the perfect crystal has 3 neighbours at a mean 1.87 Å, is empty, with 2 Ga at 1.59 to 1.60 Å and 1 Ga at 2.14 Å from its middle.", "nearest_atoms_Å": ["N 0.89 -0.74 0.84", "Ga -1.83 1.99 -1.12", "Ga -1.84 -0.52 -1.12", "Ga -0.45 -0.78 2.13", "Ga 1.21 0.68 -0.45", "Ga 2.69 -0.79 1.61", "Ga 0.98 -2.22 -0.47"]}, "Bader_charges_and_volumes_in_HSE06": "N -1.65 e and 12.8 Å³", "elastic_dipole_eV": {"HSE06": [5.6, -6.6, 2.2, 0.6, 0.3, 0.2], "DD-r²SCAN": [5.6, -7.0, 2.1, 0.6, 0.3, 0.2], "r²SCAN": [5.4, -6.5, 1.8, 0.6, 0.4, 0.2]}, "relaxation_volume_Å3": {"HSE06": 1.0, "DD-r²SCAN": 0.8, "r²SCAN": 0.9}, "relaxation_volume_with_the_Fermi_level_at_the_conduction_band_Å3": {"HSE06": -6.4, "DD-r²SCAN": -6.3, "r²SCAN": -6.3}, "slopes_of_the_formation_energy": {"meV_per_%_of_biaxial_strain": {"(0 0 1)": {"HSE06": 22, "DD-r²SCAN": 27, "r²SCAN": 22}}, "meV_per_%_of_strain_under_uniaxial_stress": {"[1 0 0]": {"HSE06": -70, "DD-r²SCAN": -70, "r²SCAN": -69}}}}], "levels": [{"transition": "(+2/+1)", "notes": ["These charges' lowest forms are different centres, on unlike sites, along unlike axes or with their parts exchanged. So this level and its shifts hold only if the defect can move from one to the other."], "above_the_valence_band_eV": {"HSE06": 1.44, "DD-r²SCAN": 2.28, "r²SCAN": 0.69}, "growth_of_its_distance_from_the_valence_band_meV_per_GPa": {"HSE06": 2, "DD-r²SCAN": 2, "r²SCAN": 3}, "growth_of_its_distance_from_the_conduction_band_meV_per_GPa": {"HSE06": 44, "DD-r²SCAN": 43, "r²SCAN": 42}}, {"transition": "(+1/-1)", "notes": ["These charges' lowest forms are different centres, on unlike sites, along unlike axes or with their parts exchanged. So this level and its shifts hold only if the defect can move from one to the other."], "above_the_valence_band_eV": {"HSE06": 3.21, "DD-r²SCAN": 3.89, "r²SCAN": 2.25}, "growth_of_its_distance_from_the_valence_band_meV_per_GPa": {"HSE06": -20, "DD-r²SCAN": -19, "r²SCAN": -18}, "growth_of_its_distance_from_the_conduction_band_meV_per_GPa": {"HSE06": 66, "DD-r²SCAN": 64, "r²SCAN": 64}}], "agreement_of_the_methods": "Each of the defect's volumes and slopes has 3 methods. Of the 14 that aren't close to zero, they differ on the sign of 1 (the uniaxial slope for the charge +2 on [1 0 0]), and their range is a median 6% of the largest size. They agree on the order of the charges' volumes.", "series_in_HSE06": {"hydrostatic_pressure": {"volume_change_%": [-1.5, 0.0, 1.5], "pressure_GPa": [2.8, 0.0, -2.63], "band_gap_eV": [4.316, 4.19, 4.065], "charge_+2": {"change_in_formation_energy_meV": [114, 0, -122], "the_same_at_the_conduction_band_meV": [366, 0, -373], "mean_distance_from_N_to_its_3_nearest_Ga_Å": [1.902, 1.911, 1.92], "mean_distance_from_an_empty_site_of_O_to_its_neighbours_less_any_that_has_left_its_site_Å": [2.263, 2.281, 2.298]}, "charge_+1": {"change_in_formation_energy_meV": [120, 0, -128], "the_same_at_the_conduction_band_meV": [245, 0, -253], "mean_distance_from_N_to_its_4_nearest_Ga_Å": [1.935, 1.945, 1.956], "mean_distance_from_an_empty_site_of_O_to_its_neighbours_less_any_that_has_left_its_site_Å": [2.25, 2.268, 2.287]}, "charge_-1": {"change_in_formation_energy_meV": [14, 0, -23], "mean_distance_from_N_to_its_4_nearest_Ga_Å": [1.928, 1.937, 1.946], "mean_distance_from_an_empty_site_of_O_to_its_neighbours_Å": [1.755, 1.777, 1.798]}, "(+2/+1)_between_different_centres_above_the_valence_band_eV": [1.444, 1.439, 1.434], "(+1/-1)_between_different_centres_above_the_valence_band_eV": [3.159, 3.212, 3.264]}, "biaxial_strain_on_(0 0 1)": {"strain_%": [-2.0, -1.0, 0.0, 1.0, 2.0], "stress_GPa": [-7.17, -3.62, 0.0, 3.62, 7.17], "volume_change_per_unit_strain": 1.39, "band_gap_eV": [4.386, 4.293, 4.19, 4.038, 3.861], "rise_of_the_valence_top_beyond_its_mean_slope_meV": [-2, -1, 0, 41, 98], "charge_+2": {"change_in_formation_energy_meV": [144, 87, 0, -31, -56], "the_same_at_the_conduction_band_meV": [536, 293, 0, -336, -714], "mean_distance_from_N_to_its_3_nearest_Ga_Å": [1.89, 1.9, 1.911, 1.922, 1.934], "mean_distance_from_an_empty_site_of_O_to_its_neighbours_less_any_that_has_left_its_site_Å": [2.244, 2.263, 2.281, 2.298, 2.316]}, "charge_+1": {"change_in_formation_energy_meV": [99, 59, 0, -39, -82], "the_same_at_the_conduction_band_meV": [294, 162, 0, -191, -411], "mean_distance_from_N_to_its_4_nearest_Ga_Å": [1.928, 1.936, 1.945, 1.954, 1.963], "mean_distance_from_an_empty_site_of_O_to_its_neighbours_less_any_that_has_left_its_site_Å": [2.229, 2.249, 2.268, 2.287, 2.307]}, "charge_-1": {"change_in_formation_energy_meV": [-55, -25, 0, -24, -76], "mean_distance_from_N_to_its_4_nearest_Ga_Å": [1.921, 1.929, 1.937, 1.945, 1.954], "mean_distance_from_an_empty_site_of_O_to_its_neighbours_Å": [1.732, 1.754, 1.777, 1.801, 1.826]}, "(+2/+1)_between_different_centres_above_the_valence_band_eV": [1.394, 1.411, 1.439, 1.431, 1.413], "(+1/-1)_between_different_centres_above_the_valence_band_eV": [3.135, 3.169, 3.212, 3.219, 3.215]}, "uniaxial_stress_along_[1 0 0]": {"strain_%": [-1.0, 0.0, 1.0], "stress_GPa": [-1.6, 0.0, 1.59], "volume_change_per_unit_strain": 0.39, "band_gap_eV": [4.221, 4.19, 4.157], "charge_+2": {"change_in_formation_energy_meV": [6, 0, -8], "the_same_at_the_conduction_band_meV": [68, 0, -74], "mean_distance_from_N_to_its_3_nearest_Ga_Å": [1.907, 1.911, 1.915], "mean_distance_from_an_empty_site_of_O_to_its_neighbours_less_any_that_has_left_its_site_Å": [2.276, 2.281, 2.285]}, "charge_+1": {"change_in_formation_energy_meV": [2, 0, -4], "the_same_at_the_conduction_band_meV": [32, 0, -37], "mean_distance_from_N_to_its_4_nearest_Ga_Å": [1.943, 1.945, 1.947], "mean_distance_from_an_empty_site_of_O_to_its_neighbours_less_any_that_has_left_its_site_Å": [2.264, 2.268, 2.273]}, "charge_-1": {"change_in_formation_energy_meV": [68, 0, -74], "mean_distance_from_N_to_its_4_nearest_Ga_Å": [1.935, 1.937, 1.939], "mean_distance_from_an_empty_site_of_O_to_its_neighbours_Å": [1.761, 1.777, 1.792]}, "(+2/+1)_between_different_centres_above_the_valence_band_eV": [1.434, 1.439, 1.442], "(+1/-1)_between_different_centres_above_the_valence_band_eV": [3.245, 3.212, 3.176]}}, "run_times": ["HSE06 relaxation and search for lower states of the perfect supercell, in the DFT code (170 atoms): 29 s on one H200.", "HSE06 relaxation and search for lower states, in the DFT code, 3 runs (169 atoms): 27 to 28 s each on one H200.", "HSE06 relaxations and searches for lower states under strain of the perfect supercell, in the DFT code, 2 runs (170 atoms): 53 to 57 s each on one H200.", "HSE06 relaxations and searches for lower states under strain of the perfect supercell, in the DFT code (170 atoms): 91 s on one H100.", "HSE06 relaxations and searches for lower states under strain, in the DFT code, 3 runs (169 atoms): 161 to 197 s each on one H200.", "DD-r²SCAN relaxation and search for lower states of the perfect supercell, in the DFT code (170 atoms): 42 s on one H200.", "DD-r²SCAN relaxation and search for lower states, in the DFT code, 3 runs (169 atoms): 38 to 54 s each on one H200.", "r²SCAN relaxation and search for lower states of the perfect supercell, in the DFT code (170 atoms): 139 s on 8 vCPUs (AMD EPYC).", "r²SCAN relaxation and search for lower states, in the DFT code, 3 runs (169 atoms): 137 to 207 s each on 8 vCPUs (AMD EPYC)."]}